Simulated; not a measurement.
{"formula": "MgV2O6", "space_group": "C2/c", "property": "infrared spectrum", "method": {"name": "r²SCAN, from the harmonic vibrations at Γ and the Born charges", "program": "dft", "known_error": "In our tests of r²SCAN on 200 measured infrared and Raman lines of 41 crystals, half of the frequencies were within 1.6% and nine in ten within 7%, soft ones worst, but no intensity was compared with a measurement."}, "notes": ["By symmetry, the optical modes are 13Ag + 14Bg, seen in Raman spectra alone; and 12Au + 12Bu, seen in infrared spectra alone.", "Only a few kinds of bond are examined in naming a mode's motion, so it may also stretch others.", "The lines are at their harmonic, transverse frequencies. Stability away from Γ wasn't calculated. Intensities are areas, averaged over directions and for a mole of the formula as it's written. A relative one has the largest as 100, and is null where symmetry forbids the line. Brackets give the direction of the field that is absorbed. Only the main shares of the kinetic energy are given.", "The remaining notes are on the crystal's structure and ground state.", "In our tests on thirteen oxides of pentavalent V, the gap in r²SCAN was from 13% narrower than the measured one to 30% wider, and more often wider."], "values": {"infrared_active_lines": 24, "strongest_line_cm-1": 665, "its_intensity_km_per_mol": 4751, "total_intensity_km_per_mol": 9793, "highest_polar_longitudinal_frequency_cm-1": 1052, "lines": [{"frequency_cm-1": 74, "symmetry": "Bg", "relative_intensity": null, "raman_active": true, "kinetic_energy": "O 55%, V 45%"}, {"frequency_cm-1": 88, "symmetry": "Bu (⊥ b)", "relative_intensity": 0, "raman_active": false, "kinetic_energy": "O 92%"}, {"frequency_cm-1": 92, "symmetry": "Ag", "relative_intensity": null, "raman_active": true, "kinetic_energy": "O 56%, V 43%"}, {"frequency_cm-1": 123, "symmetry": "Ag", "relative_intensity": null, "raman_active": true, "kinetic_energy": "O 73%, V 27%"}, {"frequency_cm-1": 128, "symmetry": "Au (∥ b)", "relative_intensity": 0, "raman_active": false, "kinetic_energy": "O 63%, V 23%"}, {"frequency_cm-1": 136, "symmetry": "Ag", "relative_intensity": null, "raman_active": true, "kinetic_energy": "O 53%, V 45%"}, {"frequency_cm-1": 170, "symmetry": "Bg", "relative_intensity": null, "raman_active": true, "kinetic_energy": "O 45%, V 29%, Mg 26%"}, {"frequency_cm-1": 181, "symmetry": "Bu (⊥ b)", "relative_intensity": 0, "raman_active": false, "kinetic_energy": "O 72%, V 19%"}, {"frequency_cm-1": 187, "symmetry": "Ag", "relative_intensity": null, "raman_active": true, "kinetic_energy": "O 40%, Mg 34%, V 27%"}, {"frequency_cm-1": 193, "symmetry": "Bg", "relative_intensity": null, "raman_active": true, "kinetic_energy": "O 80%, V 17%"}, {"frequency_cm-1": 196, "symmetry": "Au (∥ b)", "relative_intensity": 0, "raman_active": false, "kinetic_energy": "O 78%, V 18%"}, {"frequency_cm-1": 206, "symmetry": "Bu (⊥ b)", "relative_intensity": 0, "raman_active": false, "kinetic_energy": "Mg 38%, O 38%, V 24%"}, {"frequency_cm-1": 223, "symmetry": "Bg", "relative_intensity": null, "raman_active": true, "kinetic_energy": "O 48%, V 40%"}, {"frequency_cm-1": 224, "symmetry": "Au (∥ b)", "relative_intensity": 0, "raman_active": false, "kinetic_energy": "O 82%"}, {"frequency_cm-1": 229, "symmetry": "Bu (⊥ b)", "relative_intensity": 1, "raman_active": false, "kinetic_energy": "O 57%, V 23%, Mg 20%"}, {"frequency_cm-1": 244, "symmetry": "Au (∥ b)", "relative_intensity": 0, "raman_active": false, "kinetic_energy": "O 64%, V 35%"}, {"frequency_cm-1": 247, "symmetry": "Bg", "relative_intensity": null, "raman_active": true, "kinetic_energy": "O 89%"}, {"frequency_cm-1": 273, "symmetry": "Ag", "relative_intensity": null, "raman_active": true, "kinetic_energy": "O 80%, V 20%"}, {"frequency_cm-1": 288, "symmetry": "Bg", "relative_intensity": null, "raman_active": true, "kinetic_energy": "Mg 70%, O 27%"}, {"frequency_cm-1": 295, "symmetry": "Ag", "relative_intensity": null, "raman_active": true, "kinetic_energy": "O 94%"}, {"frequency_cm-1": 299, "symmetry": "Bu (⊥ b)", "relative_intensity": 0, "raman_active": false, "kinetic_energy": "O 88%"}, {"frequency_cm-1": 302, "symmetry": "Bg", "relative_intensity": null, "raman_active": true, "kinetic_energy": "O 83%"}, {"frequency_cm-1": 318, "symmetry": "Ag", "relative_intensity": null, "raman_active": true, "kinetic_energy": "Mg 49%, O 36%"}, {"frequency_cm-1": 322, "symmetry": "Bu (⊥ b)", "relative_intensity": 8, "raman_active": false, "kinetic_energy": "O 51%, Mg 42%"}, {"frequency_cm-1": 325, "symmetry": "Au (∥ b)", "relative_intensity": 5, "raman_active": false, "kinetic_energy": "Mg 59%, O 30%"}, {"frequency_cm-1": 343, "symmetry": "Au (∥ b)", "relative_intensity": 0, "raman_active": false, "kinetic_energy": "O 88%"}, {"frequency_cm-1": 347, "symmetry": "Bg", "relative_intensity": null, "raman_active": true, "kinetic_energy": "Mg 51%, O 37%"}, {"frequency_cm-1": 350, "symmetry": "Au (∥ b)", "relative_intensity": 0, "raman_active": false, "kinetic_energy": "O 90%"}, {"frequency_cm-1": 365, "symmetry": "Bu (⊥ b)", "relative_intensity": 9, "raman_active": false, "kinetic_energy": "Mg 52%, O 42%"}, {"frequency_cm-1": 372, "symmetry": "Ag", "relative_intensity": null, "raman_active": true, "kinetic_energy": "O 75%, V 16%"}, {"frequency_cm-1": 379, "symmetry": "Bg", "relative_intensity": null, "raman_active": true, "kinetic_energy": "O 79%"}, {"frequency_cm-1": 385, "symmetry": "Bu (⊥ b)", "relative_intensity": 1, "raman_active": false, "kinetic_energy": "O 86%"}, {"frequency_cm-1": 389, "symmetry": "Bg", "relative_intensity": null, "raman_active": true, "kinetic_energy": "O 88%"}, {"frequency_cm-1": 390, "symmetry": "Ag", "relative_intensity": null, "raman_active": true, "kinetic_energy": "O 94%"}, {"frequency_cm-1": 420, "symmetry": "Au (∥ b)", "relative_intensity": 4, "raman_active": false, "kinetic_energy": "O 88%"}, {"frequency_cm-1": 503, "symmetry": "Bu (⊥ b)", "relative_intensity": 1, "raman_active": false, "kinetic_energy": "O 62%, V 37%"}, {"frequency_cm-1": 547, "symmetry": "Ag", "relative_intensity": null, "raman_active": true, "kinetic_energy": "O 70%, V 30%"}, {"frequency_cm-1": 598, "symmetry": "Au (∥ b)", "relative_intensity": 0, "raman_active": false, "kinetic_energy": "V 67%, O 33%"}, {"frequency_cm-1": 600, "symmetry": "Bg", "relative_intensity": null, "raman_active": true, "kinetic_energy": "V 69%, O 30%"}, {"frequency_cm-1": 665, "symmetry": "Bu (⊥ b)", "relative_intensity": 100, "raman_active": false, "kinetic_energy": "O 80%, V 20%", "motion": "stretches V–O"}, {"frequency_cm-1": 672, "symmetry": "Ag", "relative_intensity": null, "raman_active": true, "kinetic_energy": "O 80%, V 20%", "motion": "stretches V–O"}, {"frequency_cm-1": 811, "symmetry": "Au (∥ b)", "relative_intensity": 12, "raman_active": false, "kinetic_energy": "O 70%, V 29%", "motion": "stretches V–O"}, {"frequency_cm-1": 849, "symmetry": "Bg", "relative_intensity": null, "raman_active": true, "kinetic_energy": "O 70%, V 29%", "motion": "stretches V–O"}, {"frequency_cm-1": 863, "symmetry": "Bu (⊥ b)", "relative_intensity": 28, "raman_active": false, "kinetic_energy": "O 69%, V 30%", "motion": "stretches V–O"}, {"frequency_cm-1": 910, "symmetry": "Ag", "relative_intensity": null, "raman_active": true, "kinetic_energy": "O 69%, V 31%", "motion": "stretches V–O"}, {"frequency_cm-1": 923, "symmetry": "Au (∥ b)", "relative_intensity": 19, "raman_active": false, "kinetic_energy": "O 84%, V 16%", "motion": "stretches V–O"}, {"frequency_cm-1": 935, "symmetry": "Bg", "relative_intensity": null, "raman_active": true, "kinetic_energy": "O 83%, V 16%", "motion": "stretches V–O"}, {"frequency_cm-1": 969, "symmetry": "Bg", "relative_intensity": null, "raman_active": true, "kinetic_energy": "O 84%, V 16%", "motion": "stretches V–O"}, {"frequency_cm-1": 971, "symmetry": "Au (∥ b)", "relative_intensity": 11, "raman_active": false, "kinetic_energy": "O 86%", "motion": "stretches V–O"}, {"frequency_cm-1": 984, "symmetry": "Ag", "relative_intensity": null, "raman_active": true, "kinetic_energy": "O 81%, V 19%", "motion": "stretches V–O"}, {"frequency_cm-1": 994, "symmetry": "Bu (⊥ b)", "relative_intensity": 2, "raman_active": false, "kinetic_energy": "O 77%, V 23%", "motion": "stretches V–O"}]}, "structure": {"cell": {"a": 10.004, "b": 8.972, "c": 5.789, "beta": 110.86}, "sites": [["Mg", "4e", 0, 0.0859, 0.25], ["V", "8f", 0.2037, 0.4102, 0.2461], ["O", "8f", 0.117, 0.0781, 0.6381], ["O", "8f", 0.1387, 0.4915, 0.9492], ["O", "8f", 0.1484, 0.2371, 0.2272]], "relaxed_in": "r²SCAN", "starting_structure": "a guess, made by putting other elements into another crystal's structure, and relaxing or resizing it with learned potentials"}, "ground_state": {"method": "r²SCAN", "program": "dft", "energy_above_hull_meV_per_atom": 0, "magnetic_order": "none"}, "notes_on_the_results": {"notes": ["The Born charges, as means over directions and each element's atoms, are 2.65 for Mg, 4.24 for V and −1.86 for O. A line's dipole needn't follow from the mean Born charges, since their principal values run from 2.05 to 3.16 for Mg, from 3.10 to 5.78 for V and from −5.69 to −0.52 for O."]}, "run_times": {"this_property": ["r²SCAN DFPT Γ-point phonons, permittivity and Born charges with their ground state (18 atoms, 36 k-points, further k-points of its own for the field's response): 25 s on 16 vCPUs (AMD EPYC)."]}}